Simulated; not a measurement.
{"property": "local vibrational modes of a defect", "host": "bixbyite In₂O₃", "formula": "In2O3", "defect": "Hf on a site of In paired with an interstitial O", "symbol": "Hf_In–O_i", "charge": "-1", "space_group_of_the_host": "Ia-3", "series": ["Local modes of an interstitial O paired with another defect, in bixbyite In₂O₃", "Local modes of Hf_In–O_i in bixbyite In₂O₃, by charge", "Local modes of Hf_In–O_i(-1) across hosts"], "method": "Every value is calculated by DFT, and not measured, in the plane-wave PAW program VASP 6.6.1, and is in the meta-GGA r²SCAN unless it's under another method's name. The cell has 160 sites, on the lattice of r²SCAN in our DFT code, with one mean-value k-point, a cutoff of 500 eV and the PAW files Hf_sv_GW, In_d and O_GW_new. Its charge has a uniform background, and its forces no correction for that. Each run began with a rough one in PBEsol, from neutral atoms, whose mismatch in charge can set off a BRMIX warning there. The form and spin that it starts from were the lowest at this charge in HSE06, in a search of many sites, shapes and spins in our DFT code, on an earlier build, in which this charge is stable for some Fermi levels. That leaves out states whose carrier spreads into the host's bands. Such a search misses a lower form in about 4% of cases. r²SCAN relaxed that start, and moved the light atom (O#1) by ±0.02 Å along three axes. The other force constants began as the perfect supercell's in r²SCAN, with guessed springs for new bonds. Those that a local mode needs were then calculated, by further moves along it, until at least 95% of it lay along calculated moves. That analysis is by our own code. To compare methods, r²SCAN, the screened hybrid HSE06 and the GGAs PBEsol and RPBE were each set to relax the defect in a cell of 80 sites with one k-point, and to move it there along the highest of those modes, up to three (only the highest of a degenerate set), allowing for a small change in their shape. All keep that one lattice. Each method's own would change its values. There is no dispersion term, spin–orbit coupling, temperature or zero-point expansion of the lattice.", "lab_check": "For modes of heavier atoms, r²SCAN passed a check against 45 measured lines in semiconductors, with none in an oxide. It found no mode for one. Its harmonic values of the rest were 2.0% off on average and 9% at worst, and its changes between defects in one host were 8% off, with the right sign in 269 of the 270 that were over 3%. HSE06 was about 2% off, and PBEsol and RPBE 3 to 4% too low. Over both H and heavier atoms, 45 isotope shifts were 4.6% off. Most of the measured lines were read in abstracts, reviews and tables, and no mode in a gap of the host's bands was among them.", "known_error": "Most defects' modes in such crystals differ by under 3% between this cell and a smaller one. But among those for which the smaller was given up, as here, they differed by up to 15%, and no cell larger than this one was tried. Harder PAW files at 950 eV changed 115 defects' modes by 0.5% on average and 7% at most. Moving every atom changed three defects' by at most 0.2%. A mode near a band's edge can count as local in one cell and not in another, and one can be missed if it's weakly localised, above all in a gap, or if it lies mostly on a displaced neighbour. Under 1,000 cm⁻¹ HSE06's values, which come from its forces, are now and then rough. ", "definitions": "A local mode here lies outside the perfect crystal's phonon bands (over 1% above their top, or in a gap and 2.5% clear of them), and has at least 30% of its kinetic energy on the light atoms and their neighbours. The defect's other atoms may have modes of their own, which are given apart, and only where they were calculated and lie over 2% above the bands. The point group is that of the atoms within about 3 Å of the defect, to 0.05 Å. Modes that it makes degenerate are given as one, at their mean, since the cell's shape and its k-points can split them, and can lower the point group too. Wavenumbers are harmonic unless they're called anharmonic, and are for each element's commonest isotope. Whether a mode shows in infrared absorption or Raman scattering isn't calculated. A light atom's force constants and own wavenumbers are with every other atom held, along its three principal axes, and aren't lines of a spectrum. Its quartiles are those of the wavenumbers among which its kinetic energy along that axis is shared once all atoms move. Inside the host's bands these are rough, since they rest mostly on the perfect crystal's force constants, and are no sharp lines. A small v is a vacancy.", "notes": ["The perfect host's force constants were calculated with the PAW file In_d_GW in place of In_d.", "A smaller cell, of 80 sites, was tried first and given up. A light atom's bond came out 0.9% off the search's.", "HSE06 has no values, as by our test it relaxed to another structure, or put the unpaired electrons elsewhere."], "structure_in_r²SCAN": {"shape": "One O lies between the sites, with 1 Hf at 2.02 Å, 3 In at 2.15 to 2.37 Å and 6 O at 2.46 to 2.66 Å. One Hf lies on a 6-fold site of In, with 7 O at 2.02 to 2.33 Å. Those two atoms are 2.02 Å apart.", "point_group": "C1", "atoms_Å": {"O#1": "0.000 0.000 0.000", "Hf#2": "0.851 -1.303 1.294", "In#3": "1.240 1.416 -1.031", "In#4": "-1.430 -0.941 -1.365", "In#5": "-1.417 1.368 1.311", "O#6": "-0.650 -2.363 0.146", "O#7": "2.375 -0.009 0.764", "O#8": "-0.184 0.659 -2.454", "O#9": "-0.034 0.096 2.575", "O#10": "-0.213 2.632 -0.018", "O#11": "-2.661 0.028 0.099", "O#12": "4.927 0.542 0.041", "O#13": "-0.142 -4.997 0.490"}, "largest_force_left_eV/Å": 0.009}, "electrons_in_r²SCAN": {"net_spin_μB": 0, "least_gap_within_one_spin_at_the_k_point_eV": 1.76, "energies_of_other_net_spins_above_it_unrelaxed_with_80_sites_and_one_k_point_eV": {"2 μB": 2.26}}, "top_of_the_host's_phonon_bands_in_r²SCAN": "628 cm⁻¹, from the force constants of a perfect cell of 160 sites. Those lack the long-range field of the longest longitudinal optical waves, which may lie higher, or in a gap. Without that field a gap among the optical bands can also close, and a mode in it then isn't listed.", "local_modes": [{"r²SCAN_wavenumber_cm⁻¹": 739, "degeneracy": 1, "lies": "18% above the host's phonon bands", "shares_of_its_kinetic_energy": {"O#7": 0.37, "O#1": 0.34, "O#9": 0.09, "O#8": 0.06, "O#6": 0.03, "O#12": 0.02}, "moves_for_a_longest_of_1": {"O#1": "-0.32 0.59 -0.69", "O#6": "-0.16 -0.21 -0.08", "O#7": "0.78 0.62 0.01", "O#8": "0.17 -0.04 0.35", "O#9": "-0.12 0.30 0.37", "O#10": "0.07 -0.16 -0.03", "O#11": "0.06 0.03 -0.05", "O#12": "-0.21 -0.04 0.10"}, "changes_of_bonds_with_those_moves": {"O#1–Hf#2": 1.0, "O#1–In#3": -0.56, "O#1–In#4": -0.4, "O#1–In#5": -0.15, "O#1–O#6": 0.76, "O#1–O#7": 1.27, "O#1–O#8": -1.2, "O#1–O#9": 1.05, "O#1–O#10": -0.78, "O#1–O#11": -0.37}, "direction_of_O#1's_move": "16° from a ⟨111⟩ direction", "isotopes_in_r²SCAN": [{"change": "¹⁸O in place of ¹⁶O at O#1", "wavenumber_cm⁻¹": 727, "shift_cm⁻¹": -11.9}, {"change": "¹⁸O in place of ¹⁶O at O#7", "wavenumber_cm⁻¹": 728, "shift_cm⁻¹": -11.4}], "by_method_with_80_sites_and_one_k_point_cm⁻¹": {"r²SCAN": 760, "PBEsol": 737, "RPBE": 742}, "methods'_range_as_%_of_their_mean": 3.1}, {"r²SCAN_wavenumber_cm⁻¹": 690, "degeneracy": 1, "lies": "10% above the host's phonon bands", "shares_of_its_kinetic_energy": {"O#8": 0.3, "O#7": 0.28, "O#1": 0.16, "O#12": 0.05, "O#6": 0.04, "O#10": 0.04}, "moves_for_a_longest_of_1": {"O#1": "-0.20 -0.56 0.42", "O#6": "0.07 0.33 -0.16", "O#7": "0.75 0.57 0.12", "O#8": "-0.59 0.13 -0.80", "O#10": "-0.16 0.31 0.07", "O#12": "-0.32 -0.10 0.20", "O#13": "0.06 -0.12 0.03"}, "changes_of_bonds_with_those_moves": {"O#1–Hf#2": -0.56, "O#1–In#3": 0.71, "O#1–In#4": -0.13, "O#1–O#6": -0.96, "O#1–O#7": 0.82, "O#1–O#8": 1.38, "O#1–O#9": -0.43, "O#1–O#10": 0.87, "O#1–O#11": -0.19}, "isotopes_in_r²SCAN": [{"change": "¹⁸O in place of ¹⁶O at O#1", "wavenumber_cm⁻¹": 684, "shift_cm⁻¹": -6.1}], "by_method_with_80_sites_and_one_k_point_cm⁻¹": {"r²SCAN": 714, "PBEsol": 692, "RPBE": 703}, "methods'_range_as_%_of_their_mean": 3.2}, {"r²SCAN_wavenumber_cm⁻¹": 664, "degeneracy": 1, "lies": "6% above the host's phonon bands, but so near them that the longest longitudinal optical waves, which the cell lacks, may reach it", "motion": "It's mostly a motion of other atoms, with under a tenth of its kinetic energy on O#1.", "shares_of_its_kinetic_energy": {"O#6": 0.33, "O#8": 0.22, "O#1": 0.09, "O#13": 0.06, "O#9": 0.04, "O#11": 0.02}, "moves_for_a_longest_of_1": {"O#1": "0.23 0.47 0.02", "O#6": "-0.27 -0.85 0.45", "O#7": "-0.16 -0.06 -0.03", "O#8": "-0.51 0.16 -0.61", "O#9": "-0.08 0.23 0.26", "O#10": "0.01 -0.08 0.02", "O#11": "-0.21 0.07 0.11", "O#12": "0.16 0.07 -0.09", "O#13": "-0.23 0.36 -0.09"}, "changes_of_bonds_with_those_moves": {"O#1–Hf#2": 0.19, "O#1–In#3": -0.44, "O#1–In#4": 0.37, "O#1–In#5": -0.15, "O#1–O#6": 1.43, "O#1–O#7": -0.39, "O#1–O#8": 0.58, "O#1–O#9": 0.24, "O#1–O#10": -0.53, "O#1–O#11": 0.44}, "isotopes_in_r²SCAN": [{"change": "¹⁸O in place of ¹⁶O at O#1", "wavenumber_cm⁻¹": 660, "shift_cm⁻¹": -3.3}], "by_method_with_80_sites_and_one_k_point_cm⁻¹": {"r²SCAN": 687, "PBEsol": 662, "RPBE": 675}, "methods'_range_as_%_of_their_mean": 3.6}, {"r²SCAN_wavenumber_cm⁻¹": 652, "degeneracy": 1, "lies": "4% above the host's phonon bands, but so near them that the longest longitudinal optical waves, which the cell lacks, may reach it", "motion": "It's mostly a motion of other atoms, with under a tenth of its kinetic energy on O#1.", "shares_of_its_kinetic_energy": {"O#9": 0.18, "O#6": 0.14, "O#1": 0.08, "O#12": 0.08, "O#13": 0.07, "O#7": 0.06, "O#8": 0.04, "O#11": 0.03}, "moves_for_a_longest_of_1": {"O#1": "-0.44 -0.01 -0.52", "O#6": "0.07 0.66 -0.55", "O#7": "-0.39 -0.41 -0.07", "O#8": "-0.37 0.02 -0.25", "O#9": "-0.20 0.59 0.79", "O#10": "-0.16 0.04 -0.01", "O#11": "0.33 -0.01 -0.27", "O#12": "0.53 0.20 -0.34", "O#13": "0.29 -0.50 0.15"}, "changes_of_bonds_with_those_moves": {"O#1–Hf#2": 0.54, "O#1–In#4": -0.65, "O#1–O#6": -0.79, "O#1–O#7": 0.19, "O#1–O#8": -0.26, "O#1–O#9": 1.32, "O#1–O#11": -0.76}, "isotopes_in_r²SCAN": [{"change": "¹⁸O in place of ¹⁶O at O#1", "wavenumber_cm⁻¹": 649, "shift_cm⁻¹": -2.7}]}, {"r²SCAN_wavenumber_cm⁻¹": 637, "degeneracy": 1, "lies": "1% above the host's phonon bands, but so near them that the longest longitudinal optical waves, which the cell lacks, may reach it", "motion": "It's mostly a motion of other atoms, with under a tenth of its kinetic energy on O#1.", "shares_of_its_kinetic_energy": {"O#9": 0.18, "O#10": 0.13, "O#11": 0.08, "O#1": 0.05}, "moves_for_a_longest_of_1": {"O#1": "0.17 -0.38 0.29", "O#6": "-0.04 -0.13 0.14", "O#7": "0.04 0.06 0.07", "O#8": "0.13 0.02 0.06", "O#9": "-0.19 0.61 0.77", "O#10": "-0.43 0.70 0.19", "O#11": "-0.46 0.04 0.45", "O#12": "0.13 0.07 -0.06", "O#13": "-0.06 0.05 0.00"}, "changes_of_bonds_with_those_moves": {"O#1–Hf#2": -0.53, "O#1–In#3": 0.29, "O#1–In#4": 0.12, "O#1–In#5": 0.14, "O#1–O#6": -0.19, "O#1–O#7": -0.19, "O#1–O#8": 0.32, "O#1–O#9": 0.53, "O#1–O#10": 1.12, "O#1–O#11": 0.64}, "isotopes_in_r²SCAN": [{"change": "¹⁸O in place of ¹⁶O at O#1", "wavenumber_cm⁻¹": 635, "shift_cm⁻¹": -1.9}]}], "light_atoms_in_r²SCAN": [{"atom": "O#1", "neighbours_Å": {"Hf#2": 2.024, "In#3": 2.146, "In#4": 2.189, "In#5": 2.366, "O#6": 2.455, "O#7": 2.494, "O#8": 2.547, "O#9": 2.577, "O#10": 2.641, "O#11": 2.663}, "principal_axes": [{"axis": "-0.21 0.67 -0.71", "force_constant_eV/Å²": 22.9, "own_wavenumber_cm⁻¹": 624, "quartiles_cm⁻¹": [520, 650, 740]}, {"axis": "0.82 0.52 0.25", "force_constant_eV/Å²": 15.6, "own_wavenumber_cm⁻¹": 516, "quartiles_cm⁻¹": [420, 510, 610]}, {"axis": "0.54 -0.53 -0.66", "force_constant_eV/Å²": 6.4, "own_wavenumber_cm⁻¹": 330, "quartiles_cm⁻¹": [210, 250, 390]}]}], "bonds_by_method_with_80_sites_and_one_k_point_Å": {"O#1–Hf#2": {"r²SCAN": 2.008, "PBEsol": 2.012, "RPBE": 2.022}}, "host_crystal": {"primitive_cell_Å": ["5.0785 5.0785 5.0785", "5.0785 -5.0785 -5.0785", "-5.0785 5.0785 -5.0785"], "supercell_matrices": {"160 sites": [[-1, 1, 0], [-1, -1, -2], [-1, -2, -1]], "80 sites": [[1, 0, 1], [0, 1, 1], [-1, -1, 0]]}}, "run_times": ["r²SCAN relaxation, force constants and local modes, in VASP, in the small cell (81 atoms): 5,660 s on 16 vCPUs (Intel Xeon).", "r²SCAN relaxation, force constants and local modes, in VASP, in the main cell (161 atoms): 19,688 s on 32 vCPUs (Intel Xeon).", "r²SCAN relaxation and displacements, in VASP, in the small cell (81 atoms): 2,566 s on 16 vCPUs (AMD EPYC).", "HSE06 relaxation and displacements, in VASP, in the small cell (81 atoms): 5,165 s on 32 vCPUs (AMD EPYC).", "PBEsol relaxation and displacements, in VASP, in the small cell (81 atoms): 1,076 s on 16 vCPUs (AMD EPYC).", "RPBE relaxation and displacements, in VASP, in the small cell (81 atoms): 1,181 s on 16 vCPUs (Intel Xeon).", "r²SCAN single point at another spin, in VASP, in the small cell (81 atoms): 399 s on 16 vCPUs (AMD EPYC)."]}